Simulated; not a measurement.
{"material": "P-62m Pd₂Si(10-10) on F-43m AlAs(110)", "family": "metals on semiconductors and insulators", "design": {"substrate": "AlAs", "film": "Pd2Si", "fit": 1}, "method": "One abrupt interface between two stoichiometric slabs in vacuum, at 0 K, with the film strained to the substrate. Indices are on the axes of each space group's standard setting. Each crystal was relaxed beforehand in r²SCAN+rVV10 in VASP. The learned potential PET-MAD ranked its faces and endings, and with D3 chose the arrangement, and but for magnetic metals and some other magnets set the film's thinning and inner displacements and each slab's far face, which DFT holds as they are. r²SCAN+rVV10 in our DFT code (PAW, 480 eV, dipole correction) relaxed up to 6 Å on each side of the interface, and the same atoms of each slab alone, for up to three pairs of endings. The values are those of the pair whose joined cell has the lowest energy in that DFT, once their unlike far faces are allowed for. The joined cells have the same atoms, and what one far face costs more than another is taken from single points of the same method, on slabs as wide as one repeat of the ending, which have those far faces, as the potential relaxed them, under the same top. Band edges are those of the unstrained bulk crystals in HSE06, plus any spin–orbit shift, lined up by the atoms' potentials in each slab's middle, and followed to the interface along any field there. The spin–orbit shifts of AlAs are from r²SCAN in VASP.", "check_against_measurements": {"summary": "The barriers were compared with published measurements on 249 pairs, whatever face was measured and with a pair's two barriers related by its measured gap, and were 0.45 eV off for electrons and 0.53 for holes (root mean square), with the largest misses on wide gaps. Their differences between two substrates under one metal beat predicting none, though for electrons only narrowly without the gaps of over 5 eV, but those between two metals on one substrate didn't: they were 0.44 eV off against 0.38, though 70% of those measured at 0.2 eV or more had the right sign. The works were compared with those of 62 pairs, mostly from liquid drops on ceramics or glass and then raised by 28% (the median by which the solid metals' calculated surface energies exceed their liquids' measured surface tensions), and were 0.76 J/m² too high on average, most of all on nitrides, SiC and diamond, and their differences were worse than predicting none (1.04 against 0.54 J/m²). The dipole is unchecked. Where two metals' barriers were calculated to differ by 0.65 eV or more, the measured difference was typically a third of that, so a ranking of metals is the calculation's, and may not hold in real contacts. The 25 electron barriers that were calculated at 0.6 eV or less, with 1.5 eV or more for holes, were 0.5 eV too low on average. About a fifth of the library was added after this comparison: most of its magnets, ordered alloys and semimetals, every crystal of over 24 atoms, and those with Pr, Nd or a noble gas. Eleven electron barriers with those metals, seven of them Cr's, were then 0.77 eV off, or 0.43 without Cr on BN, which was 2.2 eV too low. Three more were stopped unfinished.", "properties": {"electron barrier": {"bar": "missed, with an error in a change of substrate of 0.63 eV, against a bar of 0.40 and 1.31 for predicting no change", "least_change_taken_as_resolved": "0.65 eV"}, "hole barrier": {"bar": "missed, with an error in a change of substrate of 0.80 eV, against a bar of 0.40 and 1.71 for predicting no change", "least_change_taken_as_resolved": "0.8 eV"}}, "failed": {"a barrier's change between two metals on one substrate": "an error of 0.44 eV, against a bar of 0.40 and 0.38 for predicting no change", "work of separation": "an error in a change of 1.04 J/m², against a bar of 0.45 and 0.54 for predicting no change"}}, "known_limit": "Against measurements of liquid metals on crystals with a gap, this method's works of separation did worse than predicting no change. They are those of ideal, clean faces, and can be many times the measured ones, above all on diamond, SiC and nitrides. Our DFT code often warns that a k-mesh, which is shifted off Γ, lacks the crystal's symmetry. For 107 bulk crystals with that warning, the HSE06 gaps were within 0.1 eV of VASP's. Its effect on the slabs is untested.", "warnings": ["Nothing tests how far the two crystals would react in time, or whether this interface could be grown. Other faces, endings or oxygen contents can give very different values."], "caution": "Some of these results are doubtful; see the notes after them.", "substrate": {"formula": "AlAs", "space_group": "F-43m", "lattice_lengths_A": [5.667, 5.667, 5.667], "face": "(110)", "cells_in_the_ending": 1, "outer_planes_before_relaxing": "AlAs, AlAs at 2.0 Å", "on_the_relaxed_bare_face": "each element's outermost atom lies at a depth of 0.0 Å for As and 0.7 Å for Al", "hse06_gap_eV": 1.98, "r2scan_rvv10_gap_without_spin_orbit_coupling_eV": 1.76, "spin_orbit_coupling_included": true, "bare_ionisation_energy_eV": 5.74, "bare_electron_affinity_eV": 3.76}, "film": {"formula": "Pd2Si", "space_group": "P-62m", "lattice_lengths_A": [6.466, 6.466, 3.492], "face": "(10-10)", "cells_in_the_ending": 1, "outer_planes_before_relaxing": "Pd, Si at 0.3 Å, Pd at 0.7 Å, Pd₂Si at 2.2 Å", "on_the_relaxed_bare_face": "each element's outermost atom lies at a depth of 0.0 Å for Pd and 0.3 Å for Si", "note": "The lattice lengths are the unstrained crystal's, and the bare levels the strained film's.", "bare_work_function_eV": 4.75}, "fit": "5 cells of Pd₂Si(10-10) on 5 of AlAs(110), in 113.6 Å² and 225 atoms; the film is strained by +3.2% and −2.5% in the plane and −0.2% along its normal", "values": {"electron_barrier_eV": 0.94, "hole_barrier_eV": 1.04, "work_of_separation_J_per_m2": 1.57, "shortest_distance_across_A": 2.41, "interface_dipole_eV": 0.05}, "standard_errors": {}, "definitions": {"electron_barrier_eV": "The substrate's conduction edge less the Fermi level.", "hole_barrier_eV": "The Fermi level less the substrate's valence edge.", "work_of_separation_J_per_m2": "The energy to part the interface into two relaxed slabs, with the film still strained.", "shortest_distance_across_A": "The shortest distance between an atom of the substrate and one of the film.", "interface_dipole_eV": "How far joining raises the film's levels against the substrate's, from where a common vacuum level puts them."}, "search": ["the learned potential PET-MAD, with D3's dispersion, relaxed 48 placings of 3 pairs of endings, and has a work of separation of 1.70 J/m² for this one", "AlAs ends, before relaxing and in one cell of its face, in AlAs, AlAs at 2.0 Å", "Pd₂Si ends, before relaxing and in one cell of its face, in Pd, Si at 0.3 Å, Pd at 0.7 Å, Pd₂Si at 2.2 Å"], "other_endings": null, "bonding": "shortest distance across 2.41 Å (Pd–Al, the film's atom first); contacts within 1.17 times their covalent radii and 0.7 Å of both atoms' shortest: Pd–Al 7.9 per nm² at 2.41–2.74 Å, Pd–As 7.0 per nm² at 2.45–2.90 Å, Si–As 2.6 per nm² at 2.52–2.62 Å, Si–Al 1.8 per nm² at 2.55–2.59 Å", "structure": {"cell_A": [[-8.015, 5.667, 0.0], [-4.007, -11.334, 0.0], [0.0, 0.0, 48.0]], "symbols": "Al As Al As Al As Al As Al As Al As Al As Al As Al As Al As Al As Al As Al As Al As Al As Al As Al As Al As Al As Al As Al As Al As Al As Al As Al As Al As Al As Al As Al As Al As Al As Al As Al As Al As Al As Al As Al As Al As Al As Al As Al As Al As Al As Al As Al As Pd Si Pd Pd Pd Si Pd Si Pd Pd Si Pd Pd Pd Si Pd Si Pd Pd Si Pd Pd Pd Si Pd Si Pd Pd Si Pd Pd Pd Si Pd Si Pd Pd Si Pd Pd Pd Si Pd Si Pd Pd Si Pd Pd Pd Si Pd Si Pd Pd Si Pd Pd Pd Si Pd Si Pd Pd Si Pd Pd Pd Si Pd Si Pd Pd Si Pd Pd Pd Si Pd Si Pd Pd Si Pd Pd Pd Si Pd Si Pd Pd Si Pd Pd Pd Si Pd Si Pd Pd Si Pd Pd Pd Si Pd Si Pd Pd Si Pd Pd Pd Si Pd Si Pd Pd Si Pd Pd Pd Si Pd Si Pd Pd Si Pd Pd Pd Si Pd Si Pd", "substrate_atoms": 90, "positions_from_the_learned_potential_A": [[-8.02, -6.1, 8.05], [-6.01, -1.59, 7.37], [-6.01, -2.82, 9.5], [-8.02, -4.24, 9.61], [-8.01, -5.68, 11.61], [-6.01, -1.44, 11.57], [-6.01, -2.83, 13.59], [-8.01, -4.25, 13.59], [-8.01, -5.67, 15.6], [-6.01, -1.42, 15.6], [-6.01, -2.83, 17.6], [-8.01, -4.25, 17.6], [-8.0, -5.69, 19.59], [-6.01, -1.43, 19.64], [-6.02, -2.84, 21.67], [-8.02, -4.24, 21.58], [-8.28, -5.18, 23.81], [-6.03, -1.27, 23.57], [-8.02, -0.43, 8.05], [-6.01, 4.08, 7.37], [-6.01, 2.85, 9.5], [-8.02, 1.43, 9.61], [-8.01, -0.01, 11.61], [-6.01, 4.22, 11.57], [-6.01, 2.83, 13.59], [-8.01, 1.42, 13.59], [-8.01, 0.0, 15.6], [-10.02, -7.08, 15.6], [-6.01, 2.83, 17.6], [-8.01, 1.42, 17.6], [-8.0, 0.0, 19.61], [-10.04, -7.05, 19.57], [-6.01, 2.79, 21.48], [-8.01, 1.39, 21.64], [-8.02, 0.24, 23.85], [-5.91, 4.08, 23.51], [-4.01, -6.1, 8.05], [-2.01, -1.59, 7.37], [-2.0, -2.82, 9.5], [-4.01, -4.24, 9.61], [-4.01, -5.68, 11.61], [-2.0, -1.44, 11.57], [-2.0, -2.83, 13.59], [-4.01, -4.25, 13.59], [-4.01, -5.67, 15.6], [-2.0, -1.42, 15.6], [-2.0, -2.83, 17.6], [-4.01, -4.25, 17.6], [-4.03, -5.64, 19.6], [-2.0, -1.43, 19.59], [-1.98, -2.87, 21.57], [-4.01, -4.24, 21.62], [-4.09, -5.6, 23.64], [-2.04, -1.35, 23.45], [-4.01, -0.43, 8.05], [-6.01, -7.25, 7.37], [-6.01, -8.49, 9.5], [-4.01, 1.43, 9.61], [-4.01, -0.01, 11.61], [-6.01, -7.11, 11.57], [-6.01, -8.5, 13.59], [-4.01, 1.42, 13.59], [-4.01, 0.0, 15.6], [-6.01, -7.08, 15.6], [-6.01, -8.5, 17.6], [-4.01, 1.42, 17.6], [-4.0, -0.04, 19.55], [-5.99, -7.08, 19.62], [-5.99, -8.49, 21.63], [-3.99, 1.49, 21.44], [-3.98, 0.16, 23.41], [-5.93, -7.18, 23.7], [-8.02, 5.24, 8.05], [-10.02, -1.59, 7.37], [-10.02, -2.82, 9.5], [-4.01, -9.91, 9.61], [-8.01, 5.65, 11.61], [-10.02, -1.44, 11.57], [-10.02, -2.83, 13.59], [-4.01, -9.92, 13.59], [-4.01, -11.33, 15.6], [-10.02, -1.42, 15.6], [-10.02, -2.83, 17.6], [-4.01, -9.92, 17.6], [-4.03, -11.32, 19.6], [-10.04, -1.37, 19.57], [-10.05, -2.86, 21.48], [-4.0, -9.94, 21.67], [-7.93, 5.53, 23.6], [-9.81, -1.7, 23.63], [-8.53, -6.85, 40.63], [-10.5, -5.48, 40.37], [-0.86, -0.2, 40.16], [-6.77, 4.07, 38.66], [-8.91, -5.18, 38.5], [-1.23, -2.04, 38.7], [-0.78, -0.19, 37.16], [-10.49, -5.41, 36.75], [-8.03, -6.79, 36.37], [-7.3, 3.97, 35.25], [-7.24, -4.88, 34.91], [-9.59, -5.29, 34.54], [-7.51, -6.69, 33.05], [-0.1, -0.08, 33.06], [-6.02, 4.19, 33.06], [-9.59, -5.29, 31.58], [-1.63, -0.34, 31.2], [-7.3, 3.97, 30.86], [-8.06, -6.75, 29.77], [-10.41, -5.52, 29.32], [-0.75, -0.24, 28.94], [-6.84, 4.04, 27.29], [-8.87, -5.35, 27.42], [-1.22, -2.08, 27.42], [-1.01, -0.07, 25.94], [-10.7, -5.28, 25.82], [-7.94, -7.12, 25.21], [-3.72, 1.09, 40.63], [-5.7, 2.46, 40.37], [-8.08, 2.07, 40.16], [-5.97, 0.67, 38.66], [-4.1, 2.75, 38.5], [-8.45, 0.23, 38.7], [-7.99, 2.08, 37.16], [-5.68, 2.53, 36.75], [-3.22, 1.14, 36.37], [-6.5, 0.57, 35.25], [-6.44, -8.28, 34.91], [-4.78, 2.64, 34.54], [-2.7, 1.24, 33.05], [-7.32, 2.19, 33.06], [-5.22, 0.79, 33.06], [-4.78, 2.64, 31.58], [-8.84, 1.93, 31.2], [-6.5, 0.57, 30.86], [-3.25, 1.17, 29.74], [-5.69, 2.6, 29.38], [-7.98, 2.12, 28.94], [-5.9, 0.68, 27.58], [-4.18, 2.9, 27.62], [-8.34, 0.25, 27.5], [-8.03, 1.88, 25.82], [-5.75, 2.56, 25.55], [-3.79, 1.18, 25.59], [-9.33, -3.45, 40.63], [-3.29, -7.74, 40.37], [-5.67, -8.13, 40.16], [-3.57, -9.53, 38.66], [-9.71, -1.78, 38.5], [-2.03, 1.36, 38.7], [-5.58, -8.12, 37.16], [-3.27, -7.67, 36.75], [-8.83, -3.39, 36.37], [-4.09, -9.63, 35.25], [-8.04, -1.48, 34.91], [-10.39, -1.89, 34.54], [-8.31, -3.29, 33.05], [-4.91, -8.02, 33.06], [-10.83, -3.74, 33.06], [-10.39, -1.89, 31.58], [-6.44, -8.27, 31.2], [-4.09, -9.63, 30.86], [-8.93, -3.45, 29.63], [-3.26, -7.59, 29.37], [-5.6, -8.06, 28.94], [-3.5, -9.51, 27.64], [-9.69, -1.69, 27.55], [-2.1, 1.39, 27.57], [-5.46, -8.36, 25.86], [-3.22, -7.78, 25.76], [-9.21, -3.46, 25.39], [-2.11, -5.71, 40.63], [-4.09, -4.34, 40.37], [-6.47, -4.73, 40.16], [-4.37, -6.13, 38.66], [-2.5, -4.05, 38.5], [-6.84, -6.57, 38.7], [-6.39, -4.72, 37.16], [-4.08, -4.27, 36.75], [-9.64, 0.01, 36.37], [-4.89, -6.23, 35.25], [-8.85, 1.92, 34.91], [-3.18, -4.16, 34.54], [-9.11, 0.11, 33.05], [-5.71, -4.62, 33.06], [-3.62, -6.01, 33.06], [-3.18, -4.16, 31.58], [-7.24, -4.87, 31.2], [-4.89, -6.23, 30.86], [-9.57, -0.0, 29.78], [-4.08, -4.28, 29.37], [-6.39, -4.75, 28.9], [-4.35, -6.13, 27.4], [-2.46, -4.14, 27.64], [-6.73, -6.59, 27.32], [-6.55, -4.65, 25.78], [-4.18, -4.25, 25.79], [-2.19, -5.56, 25.31], [-2.92, -2.31, 40.63], [-4.89, -0.94, 40.37], [-7.28, -1.33, 40.16], [-5.17, -2.73, 38.66], [-3.3, -0.65, 38.5], [-7.64, -3.17, 38.7], [-7.19, -1.32, 37.16], [-4.88, -0.87, 36.75], [-2.42, -2.26, 36.37], [-5.7, -2.83, 35.25], [-1.63, -0.34, 34.91], [-3.98, -0.76, 34.54], [-1.9, -2.16, 33.05], [-6.52, -1.21, 33.06], [-4.42, -2.61, 33.06], [-3.98, -0.76, 31.58], [-8.04, -1.47, 31.2], [-5.7, -2.83, 30.86], [-2.43, -2.29, 29.75], [-4.89, -0.86, 29.39], [-7.18, -1.39, 28.94], [-5.14, -2.76, 27.45], [-3.28, -0.67, 27.66], [-7.68, -3.22, 27.43], [-7.21, -1.31, 25.95], [-4.8, -0.97, 25.76], [-2.75, -2.4, 25.53]], "relaxed_positions_A": [[-8.02, -6.1, 8.05], [-6.01, -1.59, 7.37], [-6.01, -2.82, 9.5], [-8.02, -4.24, 9.61], [-8.01, -5.68, 11.61], [-6.01, -1.44, 11.57], [-6.01, -2.83, 13.59], [-8.01, -4.25, 13.59], [-8.01, -5.67, 15.6], [-6.01, -1.42, 15.6], [-6.01, -2.83, 17.6], [-8.01, -4.25, 17.6], [-8.0, -5.69, 19.6], [-6.01, -1.44, 19.64], [-6.02, -2.84, 21.68], [-8.02, -4.25, 21.58], [-8.27, -5.2, 23.81], [-6.04, -1.22, 23.54], [-8.02, -0.43, 8.05], [-6.01, 4.08, 7.37], [-6.01, 2.85, 9.5], [-8.02, 1.43, 9.61], [-8.01, -0.01, 11.61], [-6.01, 4.22, 11.57], [-6.01, 2.83, 13.59], [-8.01, 1.42, 13.59], [-8.01, 0.0, 15.6], [-10.02, -7.08, 15.6], [-6.01, 2.83, 17.6], [-8.01, 1.42, 17.6], [-8.0, 0.01, 19.63], [-10.04, -7.04, 19.56], [-6.01, 2.8, 21.48], [-8.03, 1.42, 21.64], [-8.0, 0.31, 23.86], [-5.9, 4.11, 23.5], [-4.01, -6.1, 8.05], [-2.01, -1.59, 7.37], [-2.0, -2.82, 9.5], [-4.01, -4.24, 9.61], [-4.01, -5.68, 11.61], [-2.0, -1.44, 11.57], [-2.0, -2.83, 13.59], [-4.01, -4.25, 13.59], [-4.01, -5.67, 15.6], [-2.0, -1.42, 15.6], [-2.0, -2.83, 17.6], [-4.01, -4.25, 17.6], [-4.01, -5.63, 19.62], [-1.99, -1.42, 19.6], [-1.97, -2.81, 21.62], [-3.98, -4.22, 21.63], [-4.01, -5.61, 23.63], [-2.06, -1.25, 23.51], [-4.01, -0.43, 8.05], [-6.01, -7.25, 7.37], [-6.01, -8.49, 9.5], [-4.01, 1.43, 9.61], [-4.01, -0.01, 11.61], [-6.01, -7.11, 11.57], [-6.01, -8.5, 13.59], [-4.01, 1.42, 13.59], [-4.01, 0.0, 15.6], [-6.01, -7.08, 15.6], [-6.01, -8.5, 17.6], [-4.01, 1.42, 17.6], [-4.0, -0.04, 19.56], [-5.98, -7.08, 19.61], [-6.0, -8.46, 21.64], [-3.98, 1.51, 21.41], [-4.03, 0.21, 23.41], [-5.89, -7.16, 23.73], [-8.02, 5.24, 8.05], [-10.02, -1.59, 7.37], [-10.02, -2.82, 9.5], [-4.01, -9.91, 9.61], [-8.01, 5.65, 11.61], [-10.02, -1.44, 11.57], [-10.02, -2.83, 13.59], [-4.01, -9.92, 13.59], [-4.01, -11.33, 15.6], [-10.02, -1.42, 15.6], [-10.02, -2.83, 17.6], [-4.01, -9.92, 17.6], [-4.03, -11.31, 19.62], [-10.02, -1.38, 19.58], [-10.04, -2.86, 21.49], [-4.0, -9.93, 21.67], [-7.9, 5.56, 23.62], [-9.77, -1.69, 23.63], [-8.53, -6.88, 40.66], [-10.51, -5.51, 40.4], [-0.87, -0.23, 40.19], [-6.78, 4.04, 38.69], [-8.91, -5.21, 38.53], [-1.24, -2.07, 38.73], [-0.78, -0.22, 37.2], [-10.49, -5.44, 36.78], [-8.04, -6.82, 36.4], [-7.3, 3.94, 35.29], [-7.25, -4.91, 34.95], [-9.6, -5.32, 34.57], [-7.52, -6.72, 33.09], [-0.11, -0.11, 33.09], [-6.03, 4.16, 33.09], [-9.6, -5.32, 31.61], [-1.64, -0.37, 31.23], [-7.3, 3.94, 30.89], [-8.0, -6.77, 29.8], [-10.44, -5.53, 29.37], [-0.77, -0.24, 28.95], [-6.84, 4.03, 27.28], [-8.91, -5.34, 27.48], [-1.22, -2.11, 27.42], [-1.0, -0.11, 25.95], [-10.7, -5.28, 25.85], [-7.93, -7.14, 25.25], [-3.72, 1.06, 40.66], [-5.7, 2.42, 40.4], [-8.08, 2.04, 40.19], [-5.98, 0.64, 38.69], [-4.1, 2.72, 38.53], [-8.45, 0.2, 38.73], [-7.99, 2.05, 37.2], [-5.68, 2.5, 36.78], [-3.23, 1.11, 36.4], [-6.5, 0.54, 35.29], [-6.44, -8.31, 34.95], [-4.79, 2.61, 34.57], [-2.71, 1.21, 33.09], [-7.32, 2.15, 33.09], [-5.22, 0.76, 33.09], [-4.79, 2.61, 31.61], [-8.85, 1.9, 31.23], [-6.5, 0.53, 30.89], [-3.25, 1.13, 29.75], [-5.71, 2.55, 29.42], [-7.99, 2.1, 28.96], [-5.89, 0.63, 27.71], [-4.22, 2.87, 27.65], [-8.37, 0.21, 27.56], [-8.02, 1.86, 25.89], [-5.77, 2.53, 25.5], [-3.82, 1.16, 25.61], [-9.33, -3.48, 40.66], [-3.3, -7.78, 40.4], [-5.68, -8.16, 40.19], [-3.57, -9.56, 38.69], [-9.72, -1.81, 38.53], [-2.04, 1.33, 38.73], [-5.59, -8.16, 37.2], [-3.28, -7.7, 36.78], [-8.84, -3.42, 36.4], [-4.1, -9.66, 35.29], [-8.05, -1.51, 34.95], [-10.4, -1.92, 34.57], [-8.32, -3.32, 33.09], [-4.92, -8.05, 33.09], [-10.84, -3.78, 33.09], [-10.4, -1.92, 31.61], [-6.44, -8.31, 31.23], [-4.1, -9.67, 30.89], [-8.9, -3.48, 29.67], [-3.26, -7.65, 29.41], [-5.59, -8.12, 28.97], [-3.53, -9.55, 27.64], [-9.72, -1.75, 27.57], [-2.14, 1.37, 27.56], [-5.46, -8.39, 25.88], [-3.23, -7.81, 25.75], [-9.17, -3.46, 25.39], [-2.12, -5.75, 40.66], [-4.1, -4.38, 40.4], [-6.48, -4.76, 40.19], [-4.37, -6.16, 38.69], [-2.5, -4.08, 38.53], [-6.85, -6.6, 38.73], [-6.39, -4.76, 37.2], [-4.08, -4.3, 36.78], [-9.64, -0.02, 36.4], [-4.9, -6.26, 35.29], [-8.85, 1.89, 34.95], [-3.18, -4.19, 34.57], [-9.12, 0.08, 33.09], [-5.72, -4.65, 33.09], [-3.62, -6.04, 33.09], [-3.18, -4.19, 31.61], [-7.25, -4.91, 31.23], [-4.9, -6.27, 30.89], [-9.57, -0.04, 29.8], [-4.08, -4.32, 29.41], [-6.39, -4.74, 28.91], [-4.37, -6.17, 27.44], [-2.49, -4.15, 27.66], [-6.76, -6.64, 27.4], [-6.55, -4.73, 25.86], [-4.18, -4.31, 25.83], [-2.15, -5.61, 25.36], [-2.92, -2.34, 40.66], [-4.9, -0.98, 40.4], [-7.28, -1.36, 40.19], [-5.18, -2.76, 38.69], [-3.3, -0.68, 38.53], [-7.65, -3.2, 38.73], [-7.19, -1.35, 37.2], [-4.88, -0.9, 36.78], [-2.43, -2.29, 36.4], [-5.7, -2.86, 35.29], [-1.64, -0.37, 34.95], [-3.99, -0.79, 34.57], [-1.91, -2.19, 33.09], [-6.52, -1.25, 33.09], [-4.42, -2.64, 33.09], [-3.99, -0.79, 31.61], [-8.05, -1.51, 31.23], [-5.7, -2.87, 30.89], [-2.38, -2.31, 29.8], [-4.88, -0.9, 29.41], [-7.19, -1.43, 28.97], [-5.18, -2.76, 27.42], [-3.29, -0.73, 27.65], [-7.68, -3.23, 27.42], [-7.23, -1.26, 25.97], [-4.81, -0.99, 25.72], [-2.77, -2.46, 25.51]], "largest_force_eV_per_A": 0.024}, "notes_on_the_results": {"warnings": ["The comparison with measurements ranked the pairs of endings by their works of separation less the learned potential's costs of cutting their faces, and wasn't repeated with this ranking."], "why_null": "Values of other_endings that aren't known to be sound are left out."}, "run_times": ["structure search with the learned potential PET-MAD and D3 (225 atoms): 440 s on 16 vCPUs (AMD EPYC).", "r²SCAN+rVV10 potentials and edges of a bulk crystal in our DFT code (2 atoms): 4 s on 16 vCPUs (AMD EPYC).", "HSE06 band edges of a bulk crystal in our DFT code (2 atoms): 6 s on 16 vCPUs (AMD EPYC).", "r²SCAN+rVV10 relaxation of a slab in our DFT code, 7 runs (90 to 225 atoms): 59 to 2,040 s each on 16 vCPUs (AMD EPYC, Intel Xeon).", "r²SCAN+rVV10 single point of a slab in our DFT code, 3 runs (225 atoms): 443 to 502 s each on 60 vCPUs (AMD EPYC, Intel Xeon).", "r²SCAN+rVV10 single point of a slab in our DFT code, 4 runs (90 to 135 atoms): 139 to 539 s each on 16 vCPUs (AMD EPYC, Intel Xeon).", "r²SCAN+rVV10 single points of two or three slabs that differ in their far faces, for the ranking, in our DFT code, 2 runs (27 to 36 atoms): 331 to 393 s each on 16 vCPUs (Intel Xeon).", "HSE06 band edges of AlAs, at listed points and over the zone, in our DFT code (2 atoms): 8 s on 16 vCPUs (AMD EPYC)."]}